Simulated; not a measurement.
{"formula": "Fr2AgCmBr6", "space_group": "Fm-3m", "property": "altermagnetism and spin splitting", "method": {"name": "r²SCAN+rVV10", "program": "dft", "known_error": "Its classing of a given order agreed with a second analysis for all 137 antiferromagnets in our tests, so it is as sure as the calculated order and structure."}, "notes": ["These values belong to the calculated collinear order, which may well not be the real one, and another order would have others.", "The values leave out spin–orbit coupling.", "The remaining notes are on the crystal's structure and ground state.", "Nearly all the compounds of Cm and Fr from which the hull is built are copies of like elements' compounds, so a missing competing phase is likelier than usual.", "The gap of a halide in r²SCAN+rVV10 is typically 25 to 35% too narrow, by our tests.", "With spin–orbit coupling a gap in r²SCAN+rVV10 is usually too narrow, so it needn't be nearer the real one than the gap without.", "r²SCAN+rVV10 can choose the wrong magnetic order, or give one to a crystal that really has none."], "caution": "The crystal's structure or ground state is in some doubt; see the notes after the results.", "values": {"is_altermagnet": false, "largest_spin_moment_within_a_sphere_μB": 6.72}, "structure": {"cell": {"a": 11.294}, "sites": [["Fr", "8c", 0.25, 0.25, 0.25], ["Ag", "4a", 0, 0, 0], ["Cm", "4b", 0.5, 0.5, 0.5], ["Br", "24e", 0.2494, 0, 0]], "relaxed_in": "r²SCAN+rVV10", "starting_structure": "a guess, made by putting other elements into another crystal's structure, with its cell estimated from like compounds, by learned potentials and a fit to DFT's volumes"}, "ground_state": {"method": "r²SCAN+rVV10", "program": "dft", "energy_above_hull_meV_per_atom": 0, "magnetic_order": "antiferromagnetic", "kind_of_order_is_decided_in_this_method": false}, "notes_on_the_results": {"notes": ["In the calculated order, spins are opposed in 2/3 of the Cm–Cm pairs at 7.99 Å and in none at 11.29 Å. The real crystal's pattern can be another.", "It isn't an altermagnet, since a translation takes one spin's atoms to the other's, which makes the two spins' bands the same at every k-point. None of the orders that were searched is one.", "The remaining notes are on the crystal's structure and ground state.", "The magnetic order is undecided, since the lowest states are too close to rank with confidence. The spins lie 8.0 Å or more apart and hardly couple, so they would be paramagnetic at all but the lowest temperatures."]}}